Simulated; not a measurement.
{"formula": "FrReBr6", "space_group": "C2/c", "property": "Bader charges", "method": {"name": "r²SCAN+rVV10, with Bader's analysis of the density", "program": "our DFT code", "known_error": "In our tests on over 100 crystals, our DFT code's and VASP's mean charges of an element differed by 0.01 e in the median, and by about 0.3 e at most, in perchlorates, where our DFT code's match a calculation with all the electrons."}, "notes": ["A Bader charge is not an oxidation state: in a salt it's usually smaller, and in an alloy it also counts how the atoms share the space.", "Our own script averages the atoms' charges, and gives any maximum of the density on a bond between two like atoms of a non-metal or metalloid to those atoms.", "Electrons between the atoms, as in an electride, count as an atom's unless the density has a maximum there.", "The values leave out spin–orbit coupling.", "The remaining notes are on the crystal's structure and ground state.", "Nearly all the compounds of Fr from which the hull is built are copies of like elements' compounds, so a missing competing phase is likelier than usual.", "Without a U, r²SCAN+rVV10 can turn an insulating oxide or halide with moments into a metal.", "The magnetic orders were compared without spin–orbit coupling, which is strong on Re, and can change which is lowest.", "r²SCAN+rVV10 can give a metal moments that are too large, or that the real one lacks, and can choose the wrong order."], "structure": {"cell": {"a": 12.437, "b": 6.487, "c": 12.871, "beta": 101.55}, "sites": [["Fr", "4e", 0, 0.1013, 0.25], ["Re", "4c", 0.25, 0.25, 0], ["Br", "8f", 0.0755, 0.3939, 0.898], ["Br", "8f", 0.1518, 0.0648, 0.5379], ["Br", "8f", 0.2127, 0.4186, 0.1629]], "relaxed_in": "r²SCAN+rVV10", "starting_structure": "a guess, made by putting other elements into another crystal's structure, with its cell estimated from like compounds, by learned potentials and a fit to DFT's volumes"}, "values": {"mean_charges_e": {"Fr": 0.86, "Re": 1.57, "Br": -0.41}, "mean_basin_volumes_Å3": {"Fr": 39.4, "Re": 14.3, "Br": 33.5}}, "ground_state": {"method": "r²SCAN+rVV10", "program": "our DFT code", "energy_above_hull_meV_per_atom": 13, "magnetic_order": "ferromagnetic"}, "run_times": {"this_property": ["Our DFT code, r²SCAN+rVV10 single point with Bader charges (16 atoms, 192 k-points, spin-polarised): 2.0 min on 16 vCPUs (Intel Xeon)."]}}